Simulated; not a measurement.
{"property": "how strain changes a point defect's energies", "host": "α-Al2O3", "formula": "Al2O3", "defect": "N on a site of O paired with an interstitial Cu", "symbol": "N_O–Cu_i", "method": "Plane-wave PAW DFT, in a supercell of 190 sites with one k-point away from Γ, Gaussian smearing of 0.01 eV and no symmetry, at 0 K and without vibrations, dispersion or spin–orbit coupling. Each charge starts from its own lowest site, structure and spin, which a search of many sites, rebonded shapes and random moves had found in r²SCAN and HSE06, without strain and with an older build. HSE06 relaxed the atoms to 0.005 eV/Å without strain, and to 0.01 at each strain of the series. DD-r²SCAN and r²SCAN each moved the atoms again, without strain. Each method has its own lattice and elastic constants, and its cutoff's middle is 510 eV in HSE06, 570 eV in DD-r²SCAN and 570 eV in r²SCAN. DD-r²SCAN is a dielectric-dependent global hybrid on r²SCAN, whose 32.2% of exact exchange is the inverse of r²SCAN's optical permittivity. G₀W₀ gives only the slope of the host's gap, on r²SCAN's orbitals and lattice and among 4×4×4 k-points. Each relaxed cell was searched for lower electronic states, with an open shell's net spin held. A strained one starts from the unstrained structure and magnetic order, so another form may come lower under strain. Dipoles come from the stress less the perfect supercell's, averaged over the defect's own symmetry. Charged formation energies have Kumagai and Oba's correction, with r²SCAN's static permittivity and its slope in the strain. Their dipoles take the band edge's own slope, in place of the program's estimated offset.", "known_error": "Against measurements, and as a share of their mean size, HSE06 missed the volumes of 12 dopants in Si, Ge, GaAs and diamond by 20% on average, the pressure shifts of 16 levels in Si, Ge, GaAs and InP by 19%, and the traceless dipoles of 6 defects in Si and diamond by 26%, with every clear sign right. Most of those levels' shifts are largely the band's own. No other host was checked, and so no oxide or nitride.", "definitions": "Strain and stress are positive in tension. The conventional cell's a lies along x and its b in the plane of x and y, and tensors are listed as xx, yy, zz, yz, xz and xy. The elastic dipole is minus the formation energy's slope in the strain, with the atoms' chemical potentials fixed. The relaxation volume is that energy's slope in the pressure, where 1 Å³ is 6.24 meV/GPa. It's the crystal's change of volume at a fixed number of sites. An atom's listed neighbours are only its nearest, and may leave out bonds that are over about a tenth longer. A charged defect's values depend on where its electrons go, and have the Fermi level tied to the valence band's top unless they name the conduction band. Where a strain splits either edge, dipoles and slopes take its mean, while the series takes the highest valence state and the lowest conduction one. Under biaxial strain the crystal is a film on the named plane with a free face, and under uniaxial stress a bar along the named direction with free sides, both by linear elasticity. Slopes are for the printed orientation under each equivalent plane or direction. The series takes at each sign the one that lowers the energy most, as if the defect could turn. Each charge is oriented and turned by itself, so the difference of two charges' printed slopes needn't be a level's. The values hold only for the printed form and its copies under the host's symmetry. Any form on an unlike site or along an unlike bond wasn't strained, though it can lie close in energy and have slopes of the other sign.", "notes": ["By the search it can also take the charge -2, +3 and +5, at which it wasn't strained.", "All the methods share a supercell and k-point that needn't have the host's symmetry. Where an unpaired electron has nearly equal orbitals to choose from, that can pick one or turn the dipole."], "host_crystal": {"space_group": "R-3c", "a_b_c_Å": {"HSE06": [4.753, 4.753, 12.98], "DD-r²SCAN": [4.719, 4.719, 12.89], "r²SCAN": [4.759, 4.759, 12.996]}, "volume_per_atom_Å3": {"HSE06": 8.46, "DD-r²SCAN": 8.29, "r²SCAN": 8.5}, "bulk_modulus_GPa": {"HSE06": 258, "DD-r²SCAN": 277, "r²SCAN": 255}, "elastic_constants_in_HSE06_GPa": {"C11": 500, "C12": 166, "C13": 121, "C14": 21, "C24": -21, "C33": 503, "C44": 150, "C56": 21, "C66": 167}, "band_gap_eV": {"HSE06": 8.17, "DD-r²SCAN": 10.51, "r²SCAN": 7.15}, "gap_under_pressure_meV_per_GPa": {"HSE06": 51.3, "DD-r²SCAN": 50.2, "r²SCAN": 49.6, "G₀W₀": 56.8}, "dipole_to_add_per_unit_charge_for_the_conduction_band_in_HSE06_eV": [17.6, 17.6, 5.3, 0.0, 0.0, 0.0]}, "states": [{"charge": 2, "net_spin_μB": 2, "structure_in_HSE06": {"point_group_within_0.04_Å": "1", "in_words": "One Cu lies between the sites, with 5 O at 1.92 to 2.01 Å, 1 N at 1.93 Å and 2 Al at 2.25 to 2.27 Å. One N has 4 Al at 1.89 to 2.03 Å and 1 Cu at 1.93 Å, and lies on a site of O, which in the perfect crystal has 4 neighbours at a mean 1.91 Å. The host's other largest moves are Al by 0.35 Å and Al by 0.33 Å. The largest moments, in μB, are 0.92 on Cu, 0.36 on N, 0.13 on O and 0.12 on O.", "nearest_atoms_Å": ["Cu 0.38 -0.70 0.55", "N -0.38 0.70 -0.55", "Al -2.07 0.67 0.29", "O 1.22 0.62 1.66", "O 1.98 -0.78 -0.52", "O -0.47 -2.09 -0.52", "O -1.20 -0.69 1.67", "Al 0.35 -0.68 -1.71", "O 1.14 -2.17 1.69", "Al 0.41 2.04 -1.86", "Al 0.33 2.08 0.77", "Al 0.39 -0.74 2.82"]}, "Bader_charges_and_volumes_in_HSE06": "Cu +1.22 e and 6.8 Å³; N -1.94 e and 12.3 Å³; the perfect host's Al +2.59 e and 3.1 Å³; the perfect host's O -1.72 e and 12.0 Å³", "elastic_dipole_eV": {"HSE06": [10.0, 9.6, 41.5, -0.8, 0.0, -0.4], "DD-r²SCAN": [10.2, 10.4, 43.3, -0.8, -0.4, -0.4], "r²SCAN": [10.5, 9.7, 41.7, -0.8, 0.2, -0.4]}, "relaxation_volume_Å3": {"HSE06": 13.1, "DD-r²SCAN": 12.8, "r²SCAN": 13.4}, "relaxation_volume_with_the_Fermi_level_at_the_conduction_band_Å3": {"HSE06": 29.6, "DD-r²SCAN": 28.9, "r²SCAN": 29.3}, "slopes_of_the_formation_energy": {"meV_per_%_of_biaxial_strain": {"(0 0 1)": {"HSE06": 4, "DD-r²SCAN": 3, "r²SCAN": -6}}, "meV_per_%_of_strain_under_uniaxial_stress": {"[1 0 0]": {"HSE06": -3, "DD-r²SCAN": 0, "r²SCAN": -9}, "[0 1 0]": {"HSE06": -1, "DD-r²SCAN": -2, "r²SCAN": -4}, "[1 1 0]": {"HSE06": 9, "DD-r²SCAN": 5, "r²SCAN": 7}}}}, {"charge": 1, "net_spin_μB": 1, "structure_in_HSE06": {"point_group_within_0.04_Å": "1", "in_words": "One Cu lies between the sites, with 1 N at 1.89 Å, 5 O at 1.96 to 2.05 Å and 2 Al at 2.21 to 2.24 Å. One N has 4 Al at 1.88 to 2.00 Å and 1 Cu at 1.89 Å, and lies on a site of O, which in the perfect crystal has 4 neighbours at a mean 1.91 Å. The host's other largest moves are Al by 0.31 Å and Al by 0.30 Å. The largest moments, in μB, are 0.63 on Cu and 0.14 on N.", "nearest_atoms_Å": ["Cu 0.36 -0.70 0.53", "N -0.36 0.70 -0.53", "Al -2.06 0.67 0.27", "Al 0.33 -0.69 -1.68", "O 1.10 -2.14 1.63", "Al 0.36 2.00 -1.84", "Al 0.32 2.04 0.77", "O 1.27 0.68 1.72", "O 2.05 -0.80 -0.58", "O -1.30 -0.68 1.72", "O -0.56 -2.15 -0.59", "Al 0.34 -0.71 2.77"]}, "Bader_charges_and_volumes_in_HSE06": "Cu +0.99 e and 7.3 Å³; N -2.16 e and 12.6 Å³", "elastic_dipole_eV": {"HSE06": [13.3, 9.8, 33.1, 1.3, -1.2, 1.2], "DD-r²SCAN": [13.9, 10.3, 34.9, 1.2, -1.1, 1.1], "r²SCAN": [13.7, 10.1, 32.8, 1.4, -1.3, 1.3]}, "relaxation_volume_Å3": {"HSE06": 12.0, "DD-r²SCAN": 11.7, "r²SCAN": 12.1}, "relaxation_volume_with_the_Fermi_level_at_the_conduction_band_Å3": {"HSE06": 20.2, "DD-r²SCAN": 19.8, "r²SCAN": 20.1}, "slopes_of_the_formation_energy": {"meV_per_%_of_biaxial_strain": {"(0 0 1)": {"HSE06": -72, "DD-r²SCAN": -74, "r²SCAN": -82}}, "meV_per_%_of_strain_under_uniaxial_stress": {"[1 0 0]": {"HSE06": -46, "DD-r²SCAN": -47, "r²SCAN": -50}, "[0 1 0]": {"HSE06": 1, "DD-r²SCAN": -1, "r²SCAN": -2}, "[1 1 0]": {"HSE06": -31, "DD-r²SCAN": -30, "r²SCAN": -36}}}}, {"charge": 0, "net_spin_μB": 0, "structure_in_HSE06": {"point_group_within_0.1_Å": "1", "in_words": "One Cu lies between the sites, with 1 N at 1.93 Å, 5 O at 2.03 to 2.16 Å, 2 Al at 2.16 to 2.19 Å and 3 Al at 2.65 to 2.78 Å. One N has 4 Al at 1.85 to 1.97 Å and 1 Cu at 1.93 Å, and lies on a site of O, which in the perfect crystal has 4 neighbours at a mean 1.91 Å.", "nearest_atoms_Å": ["Cu 0.33 -0.71 0.57", "N -0.33 0.71 -0.57", "Al -1.97 0.60 0.28", "Al 0.41 1.92 -1.82", "Al 0.41 -0.76 -1.59", "Al 0.40 1.94 0.78", "O -1.29 -0.78 1.80", "O 1.39 0.61 1.77", "O -0.51 -2.28 -0.56", "O 1.19 -2.31 1.71", "O 2.17 -0.92 -0.55", "Al 0.44 -0.83 2.75", "Al -1.99 -2.22 0.83"]}, "Bader_charges_and_volumes_in_HSE06": "Cu +0.49 e and 8.4 Å³; N -2.29 e and 12.7 Å³", "elastic_dipole_eV": {"HSE06": [17.9, 16.0, 25.8, -0.6, -0.3, -0.1], "DD-r²SCAN": [18.6, 16.6, 27.0, -0.5, -0.4, -0.1], "r²SCAN": [18.3, 16.3, 25.6, -0.7, -0.4, -0.1]}, "relaxation_volume_Å3": {"HSE06": 12.5, "DD-r²SCAN": 12.1, "r²SCAN": 12.7}, "slopes_of_the_formation_energy": {"meV_per_%_of_biaxial_strain": {"(0 0 1)": {"HSE06": -214, "DD-r²SCAN": -222, "r²SCAN": -225}}, "meV_per_%_of_strain_under_uniaxial_stress": {"[1 0 0]": {"HSE06": -89, "DD-r²SCAN": -92, "r²SCAN": -93}, "[0 1 0], [1 1 0]": {"HSE06": -68, "DD-r²SCAN": -71, "r²SCAN": -72}}}}], "levels": [{"transition": "(+2/+1)", "above_the_valence_band_eV": {"HSE06": 1.6, "DD-r²SCAN": 2.6, "r²SCAN": 1.15}, "growth_of_its_distance_from_the_valence_band_meV_per_GPa": {"HSE06": -7, "DD-r²SCAN": -7, "r²SCAN": -8}, "growth_of_its_distance_from_the_conduction_band_meV_per_GPa": {"HSE06": 59, "DD-r²SCAN": 57, "r²SCAN": 58}}, {"transition": "(+1/0)", "above_the_valence_band_eV": {"HSE06": 3.85, "DD-r²SCAN": 5.17, "r²SCAN": 3.17}, "growth_of_its_distance_from_the_valence_band_meV_per_GPa": {"HSE06": 3, "DD-r²SCAN": 3, "r²SCAN": 4}, "growth_of_its_distance_from_the_conduction_band_meV_per_GPa": {"HSE06": 48, "DD-r²SCAN": 48, "r²SCAN": 46}}], "agreement_of_the_methods": "Each of the defect's volumes and slopes has 3 methods. Of the 16 that aren't close to zero, they differ on the sign of 1 (the uniaxial slope for the charge +2 on [1 0 0]), and their range is a median 5% of the largest size. They agree on the order of the charges' volumes.", "series_in_HSE06": {"hydrostatic_pressure": {"volume_change_%": [-1.5, 0.0, 1.5], "pressure_GPa": [3.99, 0.0, -3.74], "band_gap_eV": [8.369, 8.17, 7.973], "charge_+2": {"change_in_formation_energy_meV": [322, 0, -312], "the_same_at_the_conduction_band_meV": [720, 0, -706], "mean_distance_from_Cu_to_its_5_nearest_O_Å": [1.94, 1.946, 1.953], "mean_distance_from_N_to_its_4_nearest_Al_Å": [1.964, 1.974, 1.984]}, "charge_+1": {"change_in_formation_energy_meV": [294, 0, -284], "the_same_at_the_conduction_band_meV": [493, 0, -481], "mean_distance_from_Cu_to_its_1_nearest_N_Å": [1.889, 1.894, 1.9], "mean_distance_from_N_to_its_4_nearest_Al_Å": [1.937, 1.947, 1.956]}, "charge_0": {"change_in_formation_energy_meV": [306, 0, -297], "mean_distance_from_Cu_to_its_1_nearest_N_Å": [1.925, 1.931, 1.937], "mean_distance_from_N_to_its_4_nearest_Al_Å": [1.903, 1.912, 1.92]}, "(+2/+1)_above_the_valence_band_eV": [1.577, 1.604, 1.632], "(+1/0)_above_the_valence_band_eV": [3.861, 3.849, 3.836]}, "biaxial_strain_on_(0 0 1)": {"strain_%": [-2.0, -1.0, 0.0, 1.0, 2.0], "stress_GPa": [-13.01, -6.29, 0.0, 5.88, 11.37], "volume_change_per_unit_strain": 1.52, "band_gap_eV": [8.594, 8.408, 8.17, 7.843, 7.519], "rise_of_the_valence_top_beyond_its_mean_slope_meV": [222, 88, 0, -2, -6], "charge_+2": {"change_in_formation_energy_meV": [460, 177, 0, 7, 19], "the_same_at_the_conduction_band_meV": [1308, 653, 0, -647, -1283], "mean_distance_from_Cu_to_its_5_nearest_O_Å": [1.93, 1.938, 1.946, 1.955, 1.964], "mean_distance_from_N_to_its_4_nearest_Al_Å": [1.952, 1.963, 1.974, 1.985, 1.997]}, "charge_+1": {"change_in_formation_energy_meV": [391, 166, 0, -68, -126], "the_same_at_the_conduction_band_meV": [815, 404, 0, -394, -777], "mean_distance_from_Cu_to_its_1_nearest_N_Å": [1.879, 1.887, 1.894, 1.902, 1.91], "mean_distance_from_N_to_its_4_nearest_Al_Å": [1.927, 1.937, 1.947, 1.957, 1.966]}, "charge_0": {"change_in_formation_energy_meV": [443, 218, 0, -211, -415], "mean_distance_from_Cu_to_its_1_nearest_N_Å": [1.922, 1.927, 1.931, 1.936, 1.941], "mean_distance_from_N_to_its_4_nearest_Al_Å": [1.893, 1.902, 1.912, 1.921, 1.931]}, "(+2/+1)_above_the_valence_band_eV": [1.535, 1.593, 1.604, 1.53, 1.46], "(+1/0)_above_the_valence_band_eV": [3.9, 3.901, 3.849, 3.705, 3.56]}, "uniaxial_stress_along_[1 0 0]_unless_another_is_named": {"strain_%": [-1.0, 0.0, 1.0], "stress_GPa": [-4.3, 0.0, 4.23], "volume_change_per_unit_strain": 0.53, "band_gap_eV": [8.242, 8.17, 8.053], "rise_of_the_valence_top_beyond_its_mean_slope_meV": [40, 0, 0], "charge_+2": {"direction": ["[1 1 0]", null, "[1 0 0]"], "change_in_formation_energy_meV": [73, 0, -2], "the_same_at_the_conduction_band_meV": [217, 0, -236], "mean_distance_from_Cu_to_its_5_nearest_O_Å": [1.942, 1.946, 1.95], "mean_distance_from_N_to_its_4_nearest_Al_Å": [1.968, 1.974, 1.975]}, "charge_+1": {"direction": ["[0 1 0]", null, "[1 0 0]"], "change_in_formation_energy_meV": [42, 0, -47], "the_same_at_the_conduction_band_meV": [114, 0, -164], "mean_distance_from_Cu_to_its_1_nearest_N_Å": [1.888, 1.894, 1.895], "mean_distance_from_N_to_its_4_nearest_Al_Å": [1.943, 1.947, 1.949]}, "charge_0": {"direction": ["[0 1 0]", null, "[1 0 0]"], "change_in_formation_energy_meV": [69, 0, -89], "mean_distance_from_Cu_to_its_1_nearest_N_Å": [1.93, 1.931, 1.933], "mean_distance_from_N_to_its_4_nearest_Al_Å": [1.908, 1.912, 1.914]}, "(+2/+1)_above_the_valence_band_eV": [1.573, 1.604, 1.56], "(+1/0)_above_the_valence_band_eV": [3.876, 3.849, 3.807]}}, "run_times": ["HSE06 relaxation and search for lower states of the perfect supercell, in the DFT code (190 atoms): 35 s on one H200.", "HSE06 relaxation and search for lower states, in the DFT code, 3 runs (191 atoms): 2,172 to 3,287 s each on 8 vCPUs (AMD EPYC 9755).", "HSE06 relaxations and searches for lower states under strain of the perfect supercell, in the DFT code (190 atoms): 43 s on one H100.", "HSE06 relaxations and searches for lower states under strain of the perfect supercell, in the DFT code, 4 runs (190 atoms): 38 to 74 s each on one H200.", "HSE06 relaxations and searches for lower states under strain, in the DFT code, 3 runs (191 atoms): 11,698 to 21,448 s each on 8 vCPUs (Intel Xeon).", "DD-r²SCAN relaxation and search for lower states of the perfect supercell, in the DFT code (190 atoms): 36 s on one H200.", "DD-r²SCAN relaxation and search for lower states, in the DFT code, 3 runs (191 atoms): 41 to 54 s each on one H100.", "r²SCAN relaxation and search for lower states of the perfect supercell, in the DFT code (190 atoms): 118 s on 8 vCPUs (AMD EPYC).", "r²SCAN relaxation and search for lower states, in the DFT code, 3 runs (191 atoms): 220 to 271 s each on 8 vCPUs (Intel Xeon)."]}